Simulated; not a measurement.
{"title": "Electromigration barriers: the Si antisite with a vacancy in NiSi", "crystal": {"formula": "NiSi", "structure": "MnP type", "space group": "Pnma (62)", "r²SCAN conventional cell's edges in Å, and its angles": [5.111, 3.344, 5.57, 90.0, 90.0, 90.0]}, "method": "Plane-wave PAW DFT in our DFT code, in a periodic cell of 96 sites, at the perfect crystal's lattice at 0 K, with no spin–orbit coupling or zero-point energy. The learned potential PET-MAD proposed the starting structures, and gives none of the values. Structures and vibrations are r²SCAN's, without spin, with 0.25 eV of Gaussian smearing and k-points about 0.22 Å⁻¹ apart. Energies are single points on an interpolated mesh that is three times as fine, extrapolated from 0.15 eV of smearing to none, each with a search for lower electronic and magnetic states at 0.32 Å⁻¹. PBEsol and RPBE take those structures, scaled to their own volumes of the crystal. The smooth cutoff's middle is 480 eV in r²SCAN and 360 eV in the others. Each energy is corrected to zero pressure, by r²SCAN's stress and bulk modulus. The vibrations of form 2, form 4, form 3, form 5, form 7, the saddle of hop 9, the saddle of hop 10, the saddle of hop 11, the saddle of hop 12 and the saddle of hop 14 were run separately, in 150 minutes on an H100, and aren't among its listed runs.", "lab_check": "This method missed its lab check. The main method differed from the measured values of 12 energies of vacancies' formation and migration by 12% on average; 5 elements' activation energies of self-diffusion by 3% on average; 5 elements' diffusion coefficients at high temperatures by a factor of 6.9 on average (all too low); 7 tracers' activation energies in compounds by 27% on average (5 too high); and 4 tracers' diffusion coefficients in compounds by a factor of 110 on average (all too low). Those are in Al, Co, Cu, Mo, MoSi2, Ni2Si, Ni3Al, NiAl, TiAl and W, and we found no firm value for Ru, Rh or Ir. Only the compounds' tracers were outside our limits. Compounds were taken as exactly stoichiometric, though a slight excess of one element can move their energies by more than these misses.", "our_tests": "In r²SCAN, in five or six crystals of high symmetry, cells of over twice the size moved 24 single defects' formation energies by 2% on average (0.13 eV at most), and 10 vacancies' barriers by 2% (0.08 eV). One of those cells' 9 searches for an interstitial missed its lowest form, by 0.2 eV. Denser k-points moved such energies by under 1% on average, and prefactors by up to threefold. A second search, on another potential, repeated 20 of 20 defects' barriers, and VASP's single points differed on 13 by under 1% on average (0.04 eV at most). A search can still miss a lower form or route. ", "about": "As this defect travels it carries 2 Ni atoms the other way and 1 Si atom with it. A migration barrier is the highest saddle of the lowest route found on which the defect advances without end, over the lowest form that has the same atoms, which needn't lie on that route. How much it carries depends on its number too, so the activation energy adds its formation energy, with atoms taken from or given to the bulk. That is an effective energy at 300 °C, with the chemical potentials that the bulk's single defects set at the exact composition. Rates are from classical harmonic transition-state theory, with the forms in equilibrium with each other, and are poor for barriers under about 0.15 eV. All methods use r²SCAN's vibrations of all the free atoms, in which any mode under 1.0 THz counts as that, but for a saddle's unstable one. Diffusion is that of a walk on the listed hops. A hop with no prefactor of its own takes that of r²SCAN's limiting one, and a form with no vibrations of its own takes the entropy of r²SCAN's lowest. The walk's count of parallel paths can be threefold off. The temperatures stand for a working chip, an accelerated test and the hottest step in making its wiring, at zero pressure. The current's force isn't calculated here. Lengths are in Å, volumes in Å³, charges in e and moments in μB. Bader charges are rough, and are left out where the program found their basins unstable.", "search": {"about": "The potential tried hops of near atoms of either element into an empty site, and of two in a chain where one alone fell back. The defect had to stay within about 5 Å across, with at most three further misplaced atoms or empty sites. It sought no saddle over 7 eV. r²SCAN screened the likely hops by single points, and refined the lowest routes by climbing-image elastic bands.", "on the potential": {"forms": 373, "elastic bands": 1155}, "in r²SCAN": {"single points": 48, "relaxations": 11, "elastic bands": 14}}, "effective formation energy of its lowest form, eV": {"r²SCAN": 3.51, "PBEsol": 3.45, "RPBE": 3.15, "spread": "0.36 eV, or 11% of their mean size"}, "binding energy of form 1 against its parts far apart (Ni vacancy and Si on Ni's site), in eV, positive if bound": {"r²SCAN": 0.26, "PBEsol": 0.26, "RPBE": 0.25}, "supercell": [[0.0, 0.0, -11.1402], [0.0, 10.0322, -5.5701], [10.2218, 0.0, 5.5701]], "perfect crystal, in r²SCAN": {"Si": {"mean Bader charge": 0.53, "mean Bader volume": 11.7}, "Ni": {"mean Bader charge": -0.53, "mean Bader volume": 12.1}}, "forms, with energies over each method's lowest": [{"form": 1, "energy, eV": {"r²SCAN": 0.0, "PBEsol": 0.0, "RPBE": 0.0}, "in r²SCAN": {"parts": [{"part": "Ni vacancy", "neighbours": {"Si": "1 at 2.04, 1 at 2.05, 1 at 2.09, 1 at 2.24, 1 at 2.34, 1 at 2.38", "Ni": "2 at 2.68, 2 at 2.72"}, "neighbours in the perfect cell": {"Si": "1 at 2.26, 2 at 2.31, 1 at 2.36, 2 at 2.39", "Ni": "2 at 2.64, 2 at 2.69"}, "neighbours' mean Bader charges": {"Si": 0.44, "Ni": -0.67}}, {"part": "Si on Ni's site", "neighbours": {"Si": "1 at 2.38, 1 at 2.40, 1 at 2.45, 1 at 2.52, 2 at 2.55", "Ni": "1 at 2.50, 1 at 2.54, 1 at 2.76, 1 at 2.78"}, "Bader charge": 0.17, "Bader volume": 13.0}], "the parts' distances from each other, from an antisite's lattice site": [3.85], "structure": {"elements, in order": "Si49Ni46", "positions": [[0.9054, 0.833, -5.1216], [1.69, 2.6089, -2.3722], [4.2084, 2.4984, -0.4813], [3.4491, 0.8409, -3.2274], [0.9152, 1.0024, -10.396], [1.4957, 2.5164, -7.994], [4.1874, 2.5031, -6.0409], [3.4615, 0.8419, -8.8228], [0.9239, 4.1257, -10.6225], [1.6548, 5.835, -7.8959], [4.1841, 5.838, -6.0383], [3.4748, 4.1805, -8.8075], [0.9057, 4.1995, -5.1178], [1.6263, 5.845, -13.4394], [4.2133, 5.8529, -11.6071], [3.4963, 4.1922, -3.263], [0.9119, 7.5039, -10.6819], [1.6799, 9.1093, -7.9181], [4.1766, 9.2229, -6.0369], [3.4905, 7.5134, -8.8335], [0.9186, 7.527, -5.0848], [1.659, 9.1994, -13.4565], [4.1797, 9.2112, -11.6094], [3.4721, 7.5354, -3.2497], [6.018, 0.8316, -5.1373], [6.7638, 2.5082, -2.3145], [9.3279, 2.5173, -0.5113], [8.5826, 0.8482, -3.2651], [6.0349, 0.8332, 0.4501], [6.7569, 2.5065, -7.8965], [9.3835, 2.6113, -5.7232], [8.5323, 0.8389, 2.2414], [6.0041, 4.1814, -5.1074], [6.7628, 5.8492, -2.3335], [9.3016, 5.862, -0.436], [8.6235, 4.1588, -3.2924], [6.0374, 4.1848, 0.4595], [6.7501, 5.8396, -7.8683], [9.306, 5.8575, -6.0511], [8.5873, 4.1792, 2.341], [6.014, 7.5276, -10.673], [6.7549, 9.2001, -7.8909], [9.3136, 9.1732, -6.0189], [8.584, 7.5295, -8.8083], [6.0102, 7.5301, -5.1067], [6.7618, 9.2137, -2.3097], [9.32, 9.0918, -0.3989], [8.5965, 7.5046, -3.2469], [0.0178, 0.8688, -1.6398], [2.5023, 2.5048, -4.5266], [5.0717, 2.492, -3.8393], [2.446, 0.855, -1.0641], [0.0358, 0.8005, -7.3005], [2.5529, 2.5328, -10.0841], [5.0764, 2.5017, -9.4158], [2.574, 0.8762, -6.6442], [0.0368, 4.2241, -7.2979], [2.5269, 5.8496, -10.0915], [5.0782, 5.8461, -9.4053], [2.58, 4.1449, -6.6385], [0.0402, 4.1679, -12.8582], [2.5127, 5.8568, -4.5054], [5.0681, 5.8613, -3.8387], [2.6015, 4.1935, -1.0347], [0.0514, 7.4764, -7.3078], [2.5056, 9.2017, -10.088], [5.0648, 9.2106, -9.4072], [2.6021, 7.5107, -6.6123], [0.0443, 7.5406, -12.8792], [2.501, 9.2026, -4.5264], [5.0749, 9.2119, -3.8367], [2.6008, 7.5163, -12.1942], [5.1543, 0.8361, -1.7371], [7.5795, 2.5015, -4.4854], [7.7255, 0.8368, -1.0548], [5.143, 0.8371, -7.3115], [7.6413, 2.5299, 1.0311], [10.1856, 2.5152, 1.7174], [7.7619, 0.8675, -6.642], [5.1642, 4.1784, -1.7355], [7.6223, 5.8547, -4.5246], [10.1923, 5.8179, -3.8516], [7.7182, 4.1817, -1.0634], [5.1527, 4.1728, -7.3012], [7.6269, 5.8588, -10.0645], [10.1821, 5.8516, 1.7452], [7.7125, 4.1493, -6.6059], [5.1463, 7.5332, -7.2936], [7.6129, 9.1917, -10.0866], [10.1792, 9.237, -9.3879], [7.6975, 7.5233, -6.6195], [5.1555, 7.5359, -1.7292], [7.628, 9.166, -4.5172], [10.1889, 9.1908, -3.8291], [7.6972, 7.5282, -1.0539]]}}}, {"form": 2, "energy, eV": {"r²SCAN": 0.11, "PBEsol": 0.13, "RPBE": 0.1}, "in r²SCAN": {"parts": ["Ni vacancy", "Si on Ni's site"], "the parts' distances from each other, from an antisite's lattice site": [2.69], "its vibrations' entropy over form 1's, with thermal expansion, in k": 0.0, "its share of these defects at 300 °C": 0.08}}, {"form": 3, "energy, eV": {"r²SCAN": 0.12, "PBEsol": 0.14, "RPBE": 0.12}, "in r²SCAN": {"parts": ["Ni vacancy", "Si on Ni's site"], "the parts' distances from each other, from an antisite's lattice site": [3.34], "its vibrations' entropy over form 1's, with thermal expansion, in k": 0.0, "its share of these defects at 300 °C": 0.06}}, {"form": 4, "energy, eV": {"r²SCAN": 0.12, "PBEsol": 0.11, "RPBE": 0.12}, "in r²SCAN": {"parts": ["Ni vacancy", "Si on Ni's site"], "the parts' distances from each other, from an antisite's lattice site": [4.18], "its vibrations' entropy over form 1's, with thermal expansion, in k": 0.3, "its share of these defects at 300 °C": 0.08}}, {"form": 5, "energy, eV": {"r²SCAN": 0.13, "PBEsol": 0.11, "RPBE": 0.12}, "in r²SCAN": {"parts": ["Ni vacancy", "Si on Ni's site"], "the parts' distances from each other, from an antisite's lattice site": [4.26], "its vibrations' entropy over form 1's, with thermal expansion, in k": 0.1, "its share of these defects at 300 °C": 0.06}}, {"form": 6, "energy, eV": {"r²SCAN": 0.15, "PBEsol": 0.19, "RPBE": 0.14}, "in r²SCAN": {"parts": ["Ni vacancy", "Si on Ni's site"], "the parts' distances from each other, from an antisite's lattice site": [2.64]}}, {"form": 7, "energy, eV": {"r²SCAN": 0.17, "PBEsol": 0.14, "RPBE": 0.15}, "in r²SCAN": {"parts": ["Ni vacancy", "Si on Ni's site"], "the parts' distances from each other, from an antisite's lattice site": [4.18], "its vibrations' entropy over form 1's, with thermal expansion, in k": 0.5, "its share of these defects at 300 °C": 0.04}}, {"form": 8, "energy, eV": {"r²SCAN": 0.22, "PBEsol": 0.2, "RPBE": 0.2}, "in r²SCAN": {"parts": ["Ni vacancy", "Si on Ni's site"], "the parts' distances from each other, from an antisite's lattice site": [4.26]}}, {"form": 9, "energy, eV": {"r²SCAN": 1.11, "PBEsol": 1.17, "RPBE": 1.06}, "in r²SCAN": {"parts": ["Ni vacancy", "Si on Ni's site"], "the parts' distances from each other, from an antisite's lattice site": [2.64], "other atoms far off any site, with that distance": [["Ni", 1.78], ["Si", 0.83]]}}, {"form": 10, "energy, eV": {"r²SCAN": 1.42, "PBEsol": 1.38, "RPBE": 1.29}, "in r²SCAN": {"parts": ["Ni vacancy", "Si on Ni's site"], "the parts' distances from each other, from an antisite's lattice site": [3.34], "other atoms far off any site, with that distance": [["Ni", 1.81], ["Si", 0.84]]}}, {"form": 11, "energy, eV": {"r²SCAN": 2.26, "PBEsol": 2.21, "RPBE": 2.05}, "in r²SCAN": {"parts": ["Ni vacancy", "Si on Ni's site"], "the parts' distances from each other, from an antisite's lattice site": [4.26], "other atoms far off any site, with that distance": [["Ni", 1.42], ["Si", 0.87], ["Si", 0.71], ["Si", 0.66]]}}], "hops, with energies likewise": [{"hop": 1, "from form": 7, "to form": 4, "moves": ["Si goes 1.87 Å, from Ni's site to Si's site", "Si goes 1.79 Å, from Si's site to Ni's site"], "saddle, eV": {"r²SCAN": 0.61, "PBEsol": 0.46, "RPBE": 0.48}}, {"hop": 2, "from form": 5, "to form": 8, "moves": ["Si goes 2.23 Å, from Ni's site to Si's site", "Si goes 2.05 Å, from Si's site to Ni's site"], "saddle, eV": {"r²SCAN": 0.83, "PBEsol": 0.71, "RPBE": 0.69}}, {"hop": 3, "from form": 2, "to form": 2, "moves": ["Si goes 2.8 Å, from Ni's site to Ni's site"], "saddle, eV": {"r²SCAN": 1.45, "PBEsol": 1.37, "RPBE": 1.21}}, {"hop": 4, "from form": 6, "to form": 9, "moves": ["Ni goes 1.89 Å along about ⟨10-1⟩, from Ni's site to off the sites"], "saddle, eV": {"r²SCAN": 1.74, "PBEsol": 1.7, "RPBE": 1.55}}, {"hop": 5, "from form": 10, "to form": 3, "moves": ["Ni goes 1.81 Å along about ⟨101⟩, from off the sites to Ni's site"], "saddle, eV": {"r²SCAN": 1.86, "PBEsol": 1.78, "RPBE": 1.63}}, {"hop": 6, "from form": 3, "to form": 3, "moves": ["Si goes 2.96 Å along about ⟨010⟩, from Ni's site to Ni's site", "Si swings aside and back"], "saddle, eV": {"r²SCAN": 1.87, "PBEsol": 1.94, "RPBE": 1.73}}, {"hop": 7, "from form": 9, "to form": 2, "moves": ["Ni goes 2.34 Å along about ⟨121⟩, from off the sites to Ni's site"], "saddle, eV": {"r²SCAN": 2.04, "PBEsol": 2.04, "RPBE": 1.82}, "r²SCAN Vineyard prefactor from form 1, THz": 21.0}, {"hop": 8, "from form": 4, "to form": 6, "moves": ["Ni goes 2.81 Å, from Ni's site to Ni's site"], "saddle, eV": {"r²SCAN": 2.11, "PBEsol": 2.04, "RPBE": 1.82}}, {"hop": 9, "from form": 10, "to form": 2, "moves": ["Ni goes 2.27 Å, from off the sites to Ni's site"], "saddle, eV": {"r²SCAN": 2.12, "PBEsol": 2.06, "RPBE": 1.86}, "r²SCAN Vineyard prefactor from form 1, THz": 27.0}, {"hop": 10, "from form": 2, "to form": 3, "moves": ["Ni goes 2.79 Å, from Ni's site to Ni's site"], "saddle, eV": {"r²SCAN": 2.2, "PBEsol": 2.13, "RPBE": 1.92}, "r²SCAN Vineyard prefactor from form 1, THz": 100.0}, {"hop": 11, "from form": 8, "to form": 4, "moves": ["Ni goes 2.79 Å, from Ni's site to Ni's site"], "saddle, eV": {"r²SCAN": 2.28, "PBEsol": 2.18, "RPBE": 1.99}, "r²SCAN Vineyard prefactor from form 1, THz": 58.0}, {"hop": 12, "from form": 11, "to form": 5, "moves": ["Ni goes 1.6 Å, from off the sites to Ni's site"], "saddle, eV": {"r²SCAN": 2.27, "PBEsol": 2.21, "RPBE": 2.03}, "r²SCAN Vineyard prefactor from form 1, THz": 54.0}, {"hop": 13, "from form": 3, "to form": 11, "moves": ["Ni goes 1.96 Å, from Ni's site to off the sites", "Si goes 0.95 Å, from Si's site to off the sites"], "saddle, eV": {"r²SCAN": 2.34, "PBEsol": 2.27, "RPBE": 2.1}, "r²SCAN Vineyard prefactor from form 1, THz": 89.0}, {"hop": 14, "from form": 2, "to form": 7, "moves": ["Ni goes 2.7 Å, from Ni's site to Ni's site"], "saddle, eV": {"r²SCAN": 2.45, "PBEsol": 2.4, "RPBE": 2.14}, "r²SCAN Vineyard prefactor from form 1, THz": 180.0}], "directions": {"along a": {"the hops in one period of r²SCAN's route, each in some orientation and sense": [13, 12, 2, 11, 8, 4, 7, 10, 13, 12, 2, 11, 8, 4, 7, 10], "limiting hop": {"r²SCAN": 13, "PBEsol": 13, "RPBE": 13}, "migration barrier, eV": {"r²SCAN": 2.34, "PBEsol": 2.27, "RPBE": 2.1, "spread": "0.24 eV, or 11% of their mean size"}, "form 1 isn't on this route, whose barrier from its own lowest form is, in eV": {"r²SCAN": 2.24, "PBEsol": 2.16, "RPBE": 2.0}, "activation energy, with its formation, eV": {"r²SCAN": 5.86, "PBEsol": 5.72, "RPBE": 5.26, "spread": "0.60 eV, or 11% of their mean size"}, "r²SCAN migration volume": 3.8, "rates": {"r²SCAN unstable mode, i THz": 2.2, "r²SCAN Vineyard prefactor from form 1, in the fixed cell, THz": 89.0, "prefactor with thermal expansion, as used, THz": 460.0, "log10 of the passages over one such saddle each way, per second, over the number of defects in the lowest form": {"100 °C": {"r²SCAN": -17.0, "PBEsol": -16.0, "RPBE": -13.7, "spread": 3.3}, "300 °C": {"r²SCAN": -5.9, "PBEsol": -5.3, "RPBE": -3.8, "spread": 2.1}, "400 °C": {"r²SCAN": -2.9, "PBEsol": -2.3, "RPBE": -1.1, "spread": 1.8}}}, "log10 of the defect's own diffusion coefficient at 300 °C, in cm²/s": {"r²SCAN": -21.4, "PBEsol": -20.8, "RPBE": -19.0}, "limiting saddle, in r²SCAN": {"moving atoms": [{"element": "Ni", "off the straight line": 0.26, "neighbours": {"Si": "1 at 2.18, 1 at 2.22, 2 at 2.32, 1 at 2.38", "Ni": "1 at 2.62"}, "Bader charge": -0.61, "Bader volume": 13.7}, {"element": "Si", "off the straight line": 0.11, "neighbours": {"Ni": "1 at 2.18, 1 at 2.19, 1 at 2.23, 1 at 2.29, 1 at 2.31, 1 at 2.54", "Si": "1 at 2.57, 2 at 2.65, 1 at 2.68"}, "Bader charge": 0.68, "Bader volume": 10.1}], "structure": {"elements, in order": "Si49Ni46", "positions": [[0.9109, 0.8024, -5.1044], [1.5855, 2.9521, -2.2194], [4.1622, 2.5206, -0.5084], [3.4348, 0.8583, -3.2474], [0.9474, 0.79, -10.5207], [1.6656, 2.4398, -7.7974], [4.1693, 2.5073, -5.9993], [3.4761, 0.8027, -8.7743], [1.0821, 4.1658, -9.7166], [1.6442, 5.9404, -7.8391], [4.2246, 5.8535, -6.0422], [3.4927, 4.1793, -8.8223], [0.8773, 4.2002, -5.1215], [1.6209, 5.8869, -13.615], [4.1794, 5.8204, -11.6267], [3.5318, 4.1921, -3.2827], [0.9217, 7.5393, -10.7314], [1.6509, 9.2106, -7.9122], [4.1881, 9.2426, -6.0491], [3.501, 7.557, -8.7937], [0.9179, 7.5636, -5.151], [1.6393, 9.1344, -13.4375], [4.2137, 9.1838, -11.5961], [3.4929, 7.5223, -3.2642], [6.0679, 0.8693, -5.119], [6.7741, 2.5053, -2.343], [9.3255, 2.5055, -0.4986], [8.5402, 0.7988, -3.2322], [6.013, 0.8685, 0.4349], [6.7682, 2.5113, -7.9103], [9.61, 3.0374, -5.8969], [8.5442, 0.8669, 2.2299], [6.0214, 4.1546, -5.1012], [6.7584, 5.8693, -2.3072], [9.291, 5.8867, -0.5424], [8.5662, 4.2008, -3.238], [6.0016, 4.1753, 0.4395], [6.7525, 5.8207, -7.907], [9.3006, 5.7549, -6.0595], [8.7077, 4.1813, 2.3818], [6.0134, 7.5159, -10.6756], [6.7531, 9.1903, -7.8766], [9.2962, 9.1461, -6.058], [8.5344, 7.4864, -8.8318], [6.0342, 7.5273, -5.106], [6.7406, 9.2315, -2.3229], [9.3125, 9.2254, -0.4102], [8.5277, 7.57, -3.2377], [0.0066, 1.1442, -1.6402], [2.481, 2.5365, -4.4802], [5.0737, 2.487, -3.8248], [2.4591, 0.986, -1.1183], [0.0367, 0.7729, -7.2749], [2.5391, 2.4303, -10.0364], [5.0655, 2.5077, -9.4164], [2.6085, 0.7757, -6.5876], [0.0834, 4.1967, -7.3818], [2.5288, 5.9326, -10.0499], [5.0638, 5.841, -9.4169], [2.5948, 4.2003, -6.6124], [2.527, 5.8572, -4.5538], [5.0951, 5.8601, -3.8423], [1.1047, 4.6496, -0.7], [0.0328, 7.6239, -7.3034], [2.5219, 9.1822, -10.0906], [5.0793, 9.2279, -9.4079], [2.6255, 7.574, -6.6029], [0.0103, 7.4371, -12.8955], [2.5298, 9.1961, -4.519], [5.0786, 9.2183, -3.8507], [2.6063, 7.4389, -12.2163], [5.1437, 0.8388, -1.7509], [7.7073, 2.5416, -4.5457], [10.1483, 2.3602, -3.6979], [7.7093, 0.8383, -1.0549], [5.1521, 0.8487, -7.2838], [7.629, 2.5704, 1.022], [10.1984, 2.4846, 1.7142], [7.7399, 0.8384, -6.6735], [5.1537, 4.1784, -1.7375], [7.6395, 5.8418, -4.5138], [10.1452, 6.0362, -3.7879], [7.7134, 4.1815, -1.0659], [5.1568, 4.1609, -7.2965], [7.618, 5.809, -10.1074], [10.1457, 5.9199, 1.6185], [7.7151, 4.1606, -6.6323], [5.1663, 7.541, -7.2909], [7.6085, 9.1946, -10.0852], [10.165, 9.1394, -9.3668], [7.7061, 7.4895, -6.6313], [5.1591, 7.5319, -1.7346], [7.6107, 9.2065, -4.537], [10.1749, 9.1615, -3.8687], [7.6934, 7.567, -1.0584]]}}}, "along b": {"the hops in one period of r²SCAN's route, each in some orientation and sense": [7, 3, 7, 4, 4, 7, 3, 7, 4, 4], "limiting hop": {"r²SCAN": 7, "PBEsol": 7, "RPBE": 7}, "migration barrier, eV": {"r²SCAN": 2.04, "PBEsol": 2.04, "RPBE": 1.82, "spread": "0.22 eV, or 11% of their mean size"}, "form 1 isn't on this route, whose barrier from its own lowest form is, in eV": {"r²SCAN": 1.94, "PBEsol": 1.91, "RPBE": 1.72}, "activation energy, with its formation, eV": {"r²SCAN": 5.56, "PBEsol": 5.49, "RPBE": 4.98, "spread": "0.58 eV, or 11% of their mean size"}, "r²SCAN migration volume": 6.4, "rates": {"r²SCAN unstable mode, i THz": 4.0, "r²SCAN Vineyard prefactor from form 1, in the fixed cell, THz": 21.0, "prefactor with thermal expansion, as used, THz": 320.0, "log10 of the passages over one such saddle each way, per second, over the number of defects in the lowest form": {"100 °C": {"r²SCAN": -13.1, "PBEsol": -13.0, "RPBE": -10.1, "spread": 3.0}, "300 °C": {"r²SCAN": -3.5, "PBEsol": -3.4, "RPBE": -1.5, "spread": 2.0}, "400 °C": {"r²SCAN": -0.8, "PBEsol": -0.8, "RPBE": 0.9, "spread": 1.7}}}, "log10 of the defect's own diffusion coefficient at 300 °C, in cm²/s": {"r²SCAN": -19.7, "PBEsol": -19.6, "RPBE": -17.7}, "limiting saddle, in r²SCAN": {"moving atoms": [{"element": "Ni", "off the straight line": 0.22, "neighbours": {"Si": "1 at 2.13, 1 at 2.18, 1 at 2.24, 1 at 2.25", "Ni": "1 at 2.63, 1 at 2.72"}, "Bader charge": -0.65, "Bader volume": 13.5}], "structure": {"elements, in order": "Si49Ni46", "positions": [[0.9169, 0.8386, -5.0812], [1.6833, 2.511, -2.3573], [4.2339, 2.5263, -0.4769], [3.534, 0.8584, -3.3455], [1.2722, 0.7338, -10.6512], [1.4894, 2.5289, -8.0], [4.1953, 2.5155, -6.0364], [3.4276, 0.8437, -8.8541], [0.7848, 3.9663, -10.6913], [1.6353, 5.8313, -7.8935], [4.1458, 5.8538, -6.0493], [3.4441, 4.1769, -8.8097], [0.9032, 4.187, -5.0593], [1.6393, 5.85, -13.4355], [4.173, 5.8323, -11.6118], [3.4942, 4.1666, -3.2468], [0.9098, 7.4899, -10.6401], [1.6918, 9.1794, -7.9174], [4.2244, 9.1684, -6.0408], [3.4576, 7.5055, -8.8442], [0.8903, 7.5618, -5.1111], [1.6496, 9.1883, -13.4551], [4.1668, 9.2073, -11.6391], [3.4824, 7.4829, -3.1961], [6.0845, 0.7204, -5.2642], [6.7253, 2.4828, -2.1301], [9.324, 2.4897, -0.4503], [8.4808, 0.6886, -3.0872], [6.0055, 0.8167, 0.4724], [6.7641, 2.4389, -7.8733], [8.9497, 2.4603, -6.7087], [8.5513, 0.8051, 2.462], [5.9424, 4.3017, -5.1924], [6.7745, 5.8848, -2.3077], [9.3193, 5.9157, -0.4469], [8.5954, 4.287, -3.1591], [6.0467, 4.1853, 0.486], [6.7274, 5.8936, -7.9703], [9.3083, 5.8352, -6.0255], [8.5538, 4.2419, 2.2297], [5.9869, 7.5281, -10.701], [6.7214, 9.1434, -7.8673], [9.3144, 9.1561, -5.9798], [8.6123, 7.5379, -8.8024], [6.0309, 7.5341, -5.089], [6.761, 9.3095, -2.2817], [9.2615, 9.2282, -0.4699], [8.6012, 7.5148, -3.2539], [-2.6442, 2.5985, 1.12], [2.506, 2.529, -4.54], [5.2338, 2.5049, -3.9022], [2.6855, 0.8354, -1.1541], [0.0517, 0.7947, -7.2622], [2.524, 2.5618, -10.1068], [5.0781, 2.5004, -9.4128], [2.5688, 0.8802, -6.658], [0.0447, 4.2103, -7.2258], [2.4916, 5.8138, -10.0923], [5.0365, 5.8517, -9.4332], [2.5724, 4.1476, -6.6222], [0.0106, 4.2223, -12.9202], [2.5085, 5.859, -4.4899], [5.0679, 5.8655, -3.8214], [2.566, 4.154, -1.0477], [0.0568, 7.5421, -7.3111], [2.5105, 9.1876, -10.1017], [5.066, 9.1933, -9.4281], [2.599, 7.508, -6.6354], [0.0429, 7.5267, -12.8486], [2.5806, 9.0764, -4.5054], [5.0747, 9.192, -3.8274], [2.5878, 7.516, -12.1729], [5.1514, 0.8151, -1.7452], [7.6281, 4.2852, -6.702], [10.3389, 0.7708, -7.2574], [7.7162, 0.7807, -0.9752], [5.1183, 0.8626, -7.3241], [7.6307, 2.4723, 1.0588], [10.1506, 2.4859, 1.7884], [9.5873, 1.6341, -4.7895], [5.1793, 4.1998, -1.738], [7.6126, 5.883, -4.523], [10.1959, 5.7492, -3.8622], [7.7311, 4.2027, -1.0144], [5.1296, 4.1832, -7.3358], [7.6146, 5.9395, -10.1343], [10.1914, 5.8816, 1.7392], [5.1364, 7.5041, -7.3111], [7.5932, 9.1346, -10.066], [10.1832, 9.2847, -9.4153], [7.7022, 7.4858, -6.6172], [5.1611, 7.5123, -1.7283], [7.6257, 9.1849, -4.4971], [10.1898, 9.2013, -3.8135], [7.695, 7.605, -1.0657]]}}}, "along c": {"the hops in one period of r²SCAN's route, each in some orientation and sense": [13, 12, 2, 11, 8, 4, 7, 3, 7, 4, 8, 11, 2, 12, 13, 10, 3, 10], "limiting hop": {"r²SCAN": 13, "PBEsol": 13, "RPBE": 13}, "energies and rates": "the same as along a", "log10 of the defect's own diffusion coefficient at 300 °C, in cm²/s": {"r²SCAN": -21.3, "PBEsol": -20.7, "RPBE": -18.9}}}, "for reference, copper's vacancy, calculated alike": {"migration barrier, eV": {"r²SCAN": 0.81, "PBEsol": 0.82, "RPBE": 0.69}, "activation energy, with its formation, eV": {"r²SCAN": 1.96, "PBEsol": 2.07, "RPBE": 1.68}}, "doubts": ["Some of these results are doubtful; see the notes after them."], "notes_on_the_results": {"doubts": ["The potential's search left paths untried or unsettled that might be lower."]}, "run_times": ["r²SCAN relaxation of the crystal, and its stresses in each functional, in our DFT code (8 atoms): 118 s on 16 vCPUs (AMD EPYC).", "r²SCAN relaxation in our DFT code, 12 runs (95 to 96 atoms): 8 to 12 s each on one H200.", "r²SCAN single point, with a search for lower electronic states, in our DFT code, 26 runs (95 to 96 atoms): 18 to 27 s each on one H200.", "PBEsol single point, with a search for lower electronic states, in our DFT code, 26 runs (95 to 96 atoms): 12 to 19 s each on one H200.", "RPBE single point, with a search for lower electronic states, in our DFT code, 26 runs (95 to 96 atoms): 12 to 21 s each on one H200.", "r²SCAN vibrations in our DFT code, 5 runs (95 to 96 atoms): 21 to 754 s each on one H200.", "search for forms and paths on a learned potential (95 atoms): 8,945 s on 16 vCPUs (AMD EPYC).", "r²SCAN single points on proposed structures in our DFT code, 8 runs (95 atoms): 14 to 20 s each on one H200.", "r²SCAN climbing-image elastic band in our DFT code, 14 runs (95 atoms): 23 to 34 s each on one H200."]}